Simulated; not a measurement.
{"film": "amorphous In–W–Zn oxide (In:W:Zn = 3:1:2)", "defect": "an oxygen vacancy", "series": "Oxygen vacancies in amorphous In–W–Zn oxide (In:W:Zn = 3:1:2), from site to site", "method": "Plane-wave PAW DFT in our DFT code, at the one k-point (¼, ¼, ¼) and at the film's own fixed lattice. r²SCAN found the structures, with the middle of a smooth cutoff at 330 eV in the searches and then at 540 eV. HSE06, DD-PBE0 and HISS are single points at those structures, at 510 eV. DD-PBE0 has 1/ε∞ = 0.254 of exact exchange, by the film's calculated ε∞, and HISS is a double range-separated hybrid. An even number of electrons was relaxed without spin, and then tested for a lower magnetic state in r²SCAN, but in the hybrids' single points only at saddles with a narrow gap, and where W has about a fifth or more of r²SCAN's highest filled level. \"HSE06, relaxed\" is no single point, but has each structure converged again in HSE06. At each charge DFT relaxed starting structures about the site, and for a full shell that stayed there a learned potential proposed more. The lowest form at the site was taken, which needn't be the lowest in the cell. Where hops were searched, it then settled, step by step, into any lower minimum that it reaches with its electrons kept, either over less than 0.2 eV or, if that minimum is no hop away, by a way no higher than its lowest hop. Values are for the settled form unless they say otherwise. No search was made for single electrons on one or two W ions, which r²SCAN may not hold. A vacancy lies at that O site of the perfect film which is left over when all O are matched to those by the least movement, so it can move while trapped electrons stay on some of the same metals. An ionised one often settles at another site, and its main level then includes that move. Annealing, which wasn't done, would let an ionised one find lower sites and the glass close up further about it, and so raise its levels. Where no other start held two electrons, some moved metals or an O by 1 to 3 Å to make room for them, and how fast such a form arises is unknown. A hop moves an O or H by over 1.5 Å to another site, or changes what an H is bonded to. It keeps any trapped electrons at every minimum and saddle on its way, and in r²SCAN has a barrier back of at least 0.15 eV. Its barrier is r²SCAN's highest saddle over the start, with no zero-point energy or correction for images. Where it has several, those within 0.1 eV of that one were tested too, and some lower ones, as where its prefactor is large. Its rate adds the waiting time over any of them that lengthens the wait by a quarter or more in some method. An untested one may still be the slowest. A rate is along that one way, and counts no time in any minimum but the start. A hop's end may fall further. A single hop may be undone, so these aren't the activation energies of diffusion. Climbing-image nudged elastic bands (NEBs) ran towards the likeliest neighbouring minima. A saddle was sought at each hump, and any that converged was relaxed down both sides, until saddles, or NEBs with no hump, joined the two ends, or a few rounds had run. The lowest hops found are given, with each sort of end in turn. Rates are from harmonic transition-state theory with quantum modes and no thermal expansion, times Skodje and Truhlar's tunnelling factor for a parabolic barrier. A prefactor is one saddle's rate divided by exp(−barrier/kT), so it includes the zero-point energy, which the barrier leaves out. Every method's rate has r²SCAN's prefactor, in which any other mode within 15 cm⁻¹ of zero counts as 15. The modes are the whole cell's, at the lower cutoff. Structures and charges are r²SCAN's. A metal counts as bonded to O and to H within 2.65 and 2.45 Å for In, 2.55 and 2.25 Å for W and 2.5 and 2.25 Å for Zn. A bond to O is broken or made if it passes that by 0.15 Å on both sides. Coordinates are in Å from the O, the vacant site, the H or the middle of two H.", "film's_making": "The film is modelled by 6 cubic and periodic cells of 155 atoms, with no surface and no hydrogen of their own. They're fully oxidised (In at +3, W at +6, Zn at +2), so no cation dopes them, and they have no carriers. A learned potential cooled each from a melt, at 30 K/ps from 1,900 to 700 K, at no pressure. Its cations began mixed at random, and cells so small can't show whether they would separate. r²SCAN relaxed the cells to zero pressure, though a cube keeps a shear stress, mostly of 1 to 2 GPa, and aged them: it put a vacancy (neutral, and +2) or a proton at each O, or a hydride beside each metal atom, relaxed, undid that and relaxed again, and kept forms that were over 0.04 eV lower with no O–O or metal–metal bond. A wider search can still find lower ones. A sputtered or ALD film isn't made so, and its structure may differ.", "known_errors": "A random sample of defects was repeated, across some tens of amorphous oxides of In or Sn with various other cations. At the same structures, 55 r²SCAN barriers differed in VASP by 0.04 eV (root mean square; 5% of their mean). Against the RPA at the same structures, 227 barriers differed by 14% of their mean in r²SCAN, 8% in HSE06, 7% in DD-PBE0 and 18% in HISS (root mean squares). On average r²SCAN's were 7% lower, and HISS's 7% higher. The following tests are of the same methods in amorphous In–Ga–Zn oxides, and not in this film. At 34 sites r²SCAN's search was repeated with twice the effort and another seed. Of their 50 lowest barriers, 37 stayed within 0.05 eV. The rest moved by a median of 24%, and three several-fold, mostly as the defect began in another form. At the full cutoff and with opposite finite differences, 12 hops' r²SCAN prefactors moved by 0.08 of a decade (root mean square; 20%), but the harmonic approximation itself wasn't tested. Converged again in cells eight times as large, in r²SCAN at the lower cutoff, 61 barriers moved by 0.10 eV (root mean square; 12% of their mean), and most where the defect rearranges the film widely. Nine more had saddles whose filled level lay over r²SCAN's conduction edge or within 0.3 eV of it, and at least four of those ionised. Even with their electrons kept at the defect, the nine fell by 25% on average (17% in HSE06 at those structures), and two by over 75%. ", "lab_check": "Nothing that this method gives for defects in this film has been checked against measurements. Against six measured amorphous oxides with Sn or Mg, HSE06's gaps were on average 31% too narrow, and HISS's and DD-PBE0's 12 and 15% off (root mean squares). What follows is of the same method in oxides of In, Ga and Zn alone. We found no measured barrier or rate that is known to be this defect's, so these values are unchecked. Models of films' anneals and transistors' drift that were built on like calculations have missed their tests against measurements.", "cell": {"atoms": "In30 W10 Zn20 O95", "side_Å": 12.64, "film's_density_g/cm³": 6.67}, "site": "cell 2, site 117 (In2Zn2), an O that was chosen at random, apart from its cell's others", "charges": [{"charge": "+2", "start": {"vacant_O_site_in_the_perfect_film": {"its_metals_(and_how_many_O_each_has)": "Zn at 1.97 Å (4 O), In at 2.12 Å (5 O), In at 2.20 Å (5 O), Zn at 2.24 Å (5 O)", "Bader_charge_e": -1.27, "electron's_potential_energy_over_the_mean_at_O_eV": -0.12}}, "search": "13 relaxations at neighbouring places, 22 NEBs and 24 saddles", "hops": [{"hop": "the vacancy moves", "saddles_on_the_way": 1, "film's_change": {"furthest_move": "O by 2.19 Å", "move_over_0.5_Å": "10 O, 2 Zn, 1 W and 4 In", "bonds_broken": "5 In–O and 2 Zn–O", "bonds_made": "6 In–O and 3 Zn–O"}, "saddle": {"its_unstable_mode_moves_most": "O", "moving_O's_metals": "W at 1.73 Å (5 O)", "atoms_within_3.5_Å_of_the_moving_O_xyz": "O 0.00 0.00 0.00; W -1.37 1.03 -0.28; O -0.70 1.23 -2.10; O -2.75 -0.08 -0.11; O -1.33 2.05 1.29; O 0.93 -0.24 2.88; O -0.08 -3.03 0.23; Zn -1.95 -2.31 0.37; O -1.60 -1.58 2.11; O 2.56 1.58 1.07; Zn 2.33 -1.34 -1.74; Zn 0.08 0.03 -3.34", "imaginary_wavenumber_cm⁻¹": 44}, "end": {"metals_about_the_emptied_site": "WZn"}, "end_over_the_start_eV": {"r²SCAN": -0.41, "HSE06": -0.23, "DD-PBE0": -0.23, "HISS": -0.1}, "barrier_eV": {"r²SCAN": 0.29, "HSE06": 0.22, "DD-PBE0": 0.22, "HISS": 0.16}, "barrier's_range_across_methods": {"eV": 0.13, "percent_of_their_mean": 57}, "zero-point_change_eV": 0.01, "rates": {"100 °C": {"prefactor_THz": 38.0, "log10_of_the_rate_per_second": {"r²SCAN": 9.7, "HSE06": 10.7, "DD-PBE0": 10.6, "HISS": 11.4}, "range_in_decades": 1.7}, "250 °C": {"prefactor_THz": 43.0, "log10_of_the_rate_per_second": {"r²SCAN": 10.8, "HSE06": 11.6, "DD-PBE0": 11.5, "HISS": 12.1}, "range_in_decades": 1.2}, "400 °C": {"prefactor_THz": 45.0, "log10_of_the_rate_per_second": {"r²SCAN": 11.5, "HSE06": 12.0, "DD-PBE0": 12.0, "HISS": 12.4}, "range_in_decades": 1.0}}, "notes": ["At the saddle, relaxing in HSE06 led to another structure, with a move of 0.6 Å, so that has no value.", "At the end, relaxing in HSE06 led to another structure, with a move of 0.7 Å, so that has no value."]}, {"hop": "the vacancy moves", "saddles_on_the_way": 2, "film's_change": {"furthest_move": "O by 2.52 Å", "move_over_0.5_Å": "8 O, 2 Zn and 2 In", "bonds_broken": "5 In–O and 4 Zn–O", "bonds_made": "4 In–O and 5 Zn–O"}, "saddle": {"its_unstable_mode_moves_most": "O", "moving_O's_metals": "Zn at 2.04 Å (5 O), In at 2.09 Å (4 O), Zn at 2.11 Å (5 O)", "atoms_within_3.5_Å_of_the_moving_O_xyz": "O 0.00 0.00 0.00; Zn 1.56 0.22 -1.30; In -0.79 1.12 1.57; Zn -1.51 -1.47 0.04; O -2.14 -0.43 1.83; O 1.05 2.22 -1.54; In -0.89 1.95 -2.02; O -0.47 -2.57 1.39; O -1.68 -1.78 -1.95; In 1.26 -1.80 2.24; O 1.15 -0.98 -2.95; O -0.22 3.08 1.29; O 2.77 -1.78 -0.95", "imaginary_wavenumber_cm⁻¹": 128}, "end": {"metals_about_the_emptied_site": "In2Zn"}, "end_over_the_start_eV": {"r²SCAN": -0.92, "HSE06": -1.03, "DD-PBE0": -1.03, "HISS": -1.15, "HSE06, relaxed": -1.02}, "barrier_eV": {"r²SCAN": 0.37, "HSE06": 0.4, "DD-PBE0": 0.42, "HISS": 0.48, "HSE06, relaxed": 0.38}, "barrier's_range_across_methods": {"eV": 0.1, "percent_of_their_mean": 25}, "zero-point_change_eV": -0.04, "rates": {"100 °C": {"prefactor_THz": 43.0, "log10_of_the_rate_per_second": {"r²SCAN": 8.6, "HSE06": 8.2, "DD-PBE0": 8.0, "HISS": 7.2, "HSE06, relaxed": 8.5}, "range_in_decades": 1.4}, "250 °C": {"prefactor_THz": 38.0, "log10_of_the_rate_per_second": {"r²SCAN": 10.0, "HSE06": 9.7, "DD-PBE0": 9.6, "HISS": 9.0, "HSE06, relaxed": 9.9}, "range_in_decades": 1.0}, "400 °C": {"prefactor_THz": 36.0, "log10_of_the_rate_per_second": {"r²SCAN": 10.8, "HSE06": 10.5, "DD-PBE0": 10.4, "HISS": 10.0, "HSE06, relaxed": 10.7}, "range_in_decades": 0.8}}}, {"hop": "the vacancy moves", "saddles_on_the_way": 1, "film's_change": {"furthest_move": "O by 1.72 Å", "move_over_0.5_Å": "5 O", "bonds_broken": "1 In–O and 2 Zn–O", "bonds_made": "2 In–O and 1 W–O"}, "saddle": {"its_unstable_mode_moves_most": "O", "moving_O's_metals": "Zn at 2.04 Å (4 O), In at 2.08 Å (5 O), In at 2.26 Å (5 O)", "atoms_within_3.5_Å_of_the_moving_O_xyz": "O 0.00 0.00 0.00; Zn -1.29 -0.06 -1.58; In 1.62 -0.46 1.21; In -0.56 2.17 0.29; In -1.50 -0.73 2.10; O -2.21 1.08 1.15; O -1.20 1.90 -1.66; O 0.24 0.19 2.80; O 1.95 -2.33 0.43; Zn 0.53 -3.17 -0.62; O -3.05 -1.01 -1.29", "imaginary_wavenumber_cm⁻¹": 61}, "end": {"metals_about_the_emptied_site": "In2Zn2"}, "end_over_the_start_eV": {"r²SCAN": 0.31, "HSE06": 0.24, "DD-PBE0": 0.24, "HISS": 0.13}, "barrier_eV": {"r²SCAN": 0.48, "HSE06": 0.46, "DD-PBE0": 0.46, "HISS": 0.36, "HSE06, relaxed": 0.47}, "barrier's_range_across_methods": {"eV": 0.12, "percent_of_their_mean": 26}, "zero-point_change_eV": 0.0, "rates": {"100 °C": {"prefactor_THz": 15.0, "log10_of_the_rate_per_second": {"r²SCAN": 6.7, "HSE06": 7.0, "DD-PBE0": 7.0, "HISS": 8.2, "HSE06, relaxed": 6.8}, "range_in_decades": 1.6}, "250 °C": {"prefactor_THz": 16.0, "log10_of_the_rate_per_second": {"r²SCAN": 8.6, "HSE06": 8.8, "DD-PBE0": 8.8, "HISS": 9.7, "HSE06, relaxed": 8.7}, "range_in_decades": 1.1}, "400 °C": {"prefactor_THz": 16.0, "log10_of_the_rate_per_second": {"r²SCAN": 9.6, "HSE06": 9.8, "DD-PBE0": 9.8, "HISS": 10.5, "HSE06, relaxed": 9.7}, "range_in_decades": 0.9}}, "notes": ["At the end, relaxing in HSE06 led to another structure, with a move of 0.9 Å, so that has no value."]}]}, {"charge": "0", "start": {"vacant_O_site_in_the_perfect_film": {"its_metals_(and_how_many_O_each_has)": "Zn at 1.97 Å (4 O), In at 2.12 Å (5 O), In at 2.20 Å (5 O), Zn at 2.24 Å (5 O)", "Bader_charge_e": -1.27, "electron's_potential_energy_over_the_mean_at_O_eV": -0.12}, "trapped_electrons": {"of_the_highest_filled_level": "In with 3 O has 27% (and gains 0.83 e), In with 4 O has 10% (and gains 0.29 e)", "closest_of_those_metals": "In–In at 2.83 Å, against 3.31 in the perfect film"}}, "search": "14 relaxations at neighbouring places, 16 NEBs and 19 saddles", "ionising": "It can give electrons to the conduction band. In r²SCAN the lowest such way found has its top 1.47 eV over the start. That is only an upper bound, and has no rate, since the band lies well over its true edge at this k-point.", "hops": [{"hop": "the vacancy moves", "saddles_on_the_way": 1, "film's_change": {"furthest_move": "O by 3.16 Å", "move_over_0.5_Å": "9 O, 4 Zn and 2 In", "bonds_broken": "5 In–O and 6 Zn–O", "bonds_made": "5 In–O and 3 Zn–O"}, "saddle": {"its_unstable_mode_moves_most": "O", "moving_O's_metals": "Zn at 1.91 Å (4 O), Zn at 1.95 Å (4 O), In at 2.25 Å (5 O)", "atoms_within_3.5_Å_of_the_moving_O_xyz": "O 0.00 0.00 0.00; Zn 0.28 -0.79 -1.72; Zn 1.76 0.79 0.28; In -1.92 0.36 1.12; In -0.15 -2.12 1.72; O -2.68 -0.32 -0.66; O 3.15 -0.45 -0.13; O 1.37 2.89 -0.22; O 1.87 1.63 2.11; O 1.53 -2.55 -1.51; O 1.84 -0.14 -2.82", "imaginary_wavenumber_cm⁻¹": 179}, "end": {"trapped_electrons": {"of_the_highest_filled_level": "In with 4 O has 20% (and gains 0.64 e), Zn with 2 O has 20% (and gains 0.52 e)", "closest_of_those_metals": "In–Zn at 2.56 Å, against 3.16 in the perfect film"}, "metals_about_the_emptied_site": "In2Zn2"}, "end_over_the_start_eV": {"r²SCAN": 0.24, "HSE06": 0.16, "DD-PBE0": 0.16, "HISS": 0.22, "HSE06, relaxed": 0.16}, "barrier_eV": {"r²SCAN": 1.34, "HSE06": 1.49, "DD-PBE0": 1.54, "HISS": 1.97, "HSE06, relaxed": 1.5}, "barrier's_range_across_methods": {"eV": 0.63, "percent_of_their_mean": 40}, "zero-point_change_eV": -0.05, "rates": {"100 °C": {"prefactor_THz": 320.0, "log10_of_the_rate_per_second": {"r²SCAN": -3.6, "HSE06": -5.6, "DD-PBE0": -6.3, "HISS": -12.1, "HSE06, relaxed": -5.8}, "range_in_decades": 8.5}, "250 °C": {"prefactor_THz": 300.0, "log10_of_the_rate_per_second": {"r²SCAN": 1.6, "HSE06": 0.2, "DD-PBE0": -0.3, "HISS": -4.5, "HSE06, relaxed": 0.0}, "range_in_decades": 6.0}, "400 °C": {"prefactor_THz": 300.0, "log10_of_the_rate_per_second": {"r²SCAN": 4.4, "HSE06": 3.3, "DD-PBE0": 3.0, "HISS": -0.3, "HSE06, relaxed": 3.2}, "range_in_decades": 4.7}}}], "notes": ["The search went on past any minimum in which its electrons stayed on the same two metals, or in the same lone pair of a Sn, Sb or Ge, and counted that as its own site."]}], "note_on_the_runs": "A run of rough relaxations has up to four, with the time of all and the steps of the longest.", "run_times": ["rough r²SCAN relaxations of a search, in our DFT code, 8 runs (154 atoms): 108 to 1,236 s each on 4 vCPUs (AMD EPYC, AMD EPYC 9755, Intel Xeon).", "rough r²SCAN bands, with their saddles and descents, in our DFT code, 38 runs (154 atoms): 256 to 7,364 s each on 4 vCPUs (AMD EPYC, AMD EPYC 9755, Intel Xeon).", "r²SCAN saddle search and single point, in our DFT code, 5 runs (154 atoms): 289 to 594 s each on 8 vCPUs (AMD EPYC).", "single points in HSE06, DD-PBE0, HISS, with the search for lower states, in our DFT code, 8 runs (154 atoms): 42 to 210 s each on one H100.", "HSE06 saddle search and single point, in our DFT code, 4 runs (154 atoms): 37 to 86 s each on one H100.", "r²SCAN relaxation and single point, in our DFT code, 4 runs (154 atoms): 270 to 344 s each on 8 vCPUs (AMD EPYC, Intel Xeon).", "HSE06 relaxation and single point, in our DFT code, 4 runs (154 atoms): 26 to 31 s each on one H100.", "the whole cell's rough r²SCAN force constants, by finite differences, in our DFT code, 6 runs (154 atoms): 145 to 168 s each on one H100."]}